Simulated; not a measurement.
{"property": "structure and energy of a dislocation's core", "host": "GaAs", "host_structure": "zinc-blende", "dislocation": "90° Shockley partial", "burgers_vector": "1/6⟨112⟩, 2.31 Å long", "line": "⟨110⟩", "glide_plane": "{111}", "form": "glide set, with the double-period reconstruction", "series": "The 90° Shockley partial by host and by form, and the dislocations of GaAs.", "cell": "A periodic cell of 288 atoms, 8.0 Å long along the line, has two straight dislocations of opposite sign, joined by a ribbon of intrinsic stacking fault. Each lies 20 Å from the nearest other, and the cell was strained to cancel its mean stress, except along the line. The two cores are chemically unlike, and can carry opposite charges, which shifts each one's electrostatic potential.", "method": "Plane-wave PAW DFT, at 0 K, with no vibrations or spin–orbit coupling. Every run has a cutoff of 330 eV (the middle of its fade, and below the program's default for many elements), with the DFT code's larger frozen core for As, and Gaussian smearing of 0.01 eV. r²SCAN relaxed the structures, at its own lattice. The values in HSE06 and a dielectric-dependent r²SCAN hybrid (8.6% exact exchange, which is 1/ε∞ in r²SCAN) are single points on those. Each supercell's energy follows the DFT code's search for lower electronic states, magnetic ones included. Forces are under 0.005 eV/Å on a 1×1×2 k-mesh that is shifted by a quarter step. The final energies and bands are on Γ-centred meshes, of 1×1×6 in r²SCAN, and 1×1×4 in HSE06 and the dielectric-dependent r²SCAN hybrid.", "search": "Classical potentials, fitted to other crystals of this sort or to this one, relaxed 708 starts from elasticity, some after heating. DFT relaxed 3 of their low or well-known forms. The learned potential PET-MAD then relaxed 320 random leaps from the lowest, and DFT relaxed 3 of its other forms. Only neutral, stoichiometric cells of this period were tried.", "definition": "Energies are for each Å of one dislocation, as the mean of the two. The excess is over the same atoms in the perfect crystal, and depends on this cell. The core's energy is that less the array's anisotropic elastic energy and the fault's, such that a lone dipole of width d along x has 2 E_core + 2 K ln(d/b) + γd. So it depends on the choice of b as the core's radius. The excess volume is the cell's over the crystal's for the same atoms, at the crystal's length along the line. Forms are compared by the core's energy, with r²SCAN's elastic and fault energies in every method.", "known_errors": "This kind of calculation missed its check against measurements. Only 4 of 11 HSE06 level depths were within a factor of 1.5 (median error 61%), and those of partials in CdTe, ZnSe and GaN, which charge each other in these cells, were 680–850% too deep. r²SCAN matched 9 of 11 imaged forms, no better than guessing, missing AlN's edge and GaN's mixed core. Two spacings in CdTe were 1% and 11% too wide. Energies and bond lengths are unchecked. For the lowest forms of 12 partials and Lomer dislocations, a cell with 1.8 times the atoms changed the core's energy by 0.005 eV/Å (2%) on average, and the array's HSE06 gap by 0.05 eV (5%). Split and metallic cores can change several times as much. In 19 random cases, twice as many leaps from another seed found a lower form twice, by up to 0.015 eV/Å (4%), and once missed the first search's, by 0.07 eV/Å (12%). In 58 tests of r²SCAN, PBEsol and RPBE on small cells, these settings gave forces within 0.5% of those at 600 eV with the default cores.", "excess_energy_eV_per_ang": {"r²SCAN": 0.558, "HSE06": 0.558, "dielectric-dependent r²SCAN hybrid": 0.575}, "in_r²SCAN": {"core_energy_eV_per_ang": 0.186, "elastic_energy_eV_per_ang": 0.337, "prefactor_K_eV_per_ang": 0.165, "fault_energy_mJ_per_m2": 53, "excess_volume_ang3_per_ang": 0.7, "crystal": {"lattice_ang": {"a": 5.669}, "stiffness_GPa": {"C11": 117, "C12": 50, "C44": 60}}}, "forms": {"energy_over_r²SCAN's_lowest_form_eV_per_ang": {"glide set, with the double-period reconstruction": {"r²SCAN": 0.0, "HSE06": 0.0, "dielectric-dependent r²SCAN hybrid": 0.0}, "glide set, with the single-period reconstruction": {"r²SCAN": 0.042, "HSE06": 0.061, "dielectric-dependent r²SCAN hybrid": 0.053}}, "agreement": "No method puts another form more than 0.005 eV/Å below r²SCAN's lowest.", "starts_that_gave_no_form_of_their_own": {"glide set, unreconstructed": "It became like the form: glide set, with the single-period reconstruction."}}, "Kohn_Sham_levels": {"about": "In eV above the perfect crystal's valence edge, as the potential at the atoms farthest from the cores places it, and at the mesh's k-points. They include the shifts from the array's strain and its fault. Where has_gap is false, bands overlap or are partly filled. bands has up to four filled and four empty ones that reach into the gap (in a magnetic cell each is one spin's), each as its lowest and highest level, its filling, and at its end nearest mid-gap its shares within 2.3 bonds of the As core and the Ga core (where an even spread gives 0.11).", "r²SCAN": {"crystal's_gap": 0.96, "highest_filled_level": 0.2, "lowest_empty_level": 0.82, "has_gap": true}, "HSE06": {"crystal's_gap": 1.36, "highest_filled_level": 0.24, "lowest_empty_level": 1.2, "has_gap": true, "bands": [[0.02, 0.09, 1.0, 0.02, 0.29], [0.06, 0.24, 1.0, 0.03, 0.57], [1.2, 1.41, 0.0, 0.73, 0.01], [1.28, 1.58, 0.0, 0.28, 0.11]]}, "dielectric-dependent r²SCAN hybrid": {"crystal's_gap": 1.37, "highest_filled_level": 0.23, "lowest_empty_level": 1.19, "has_gap": true}}, "structure_in_r²SCAN": {"about": "z is along the line, and y normal to {111}. The atoms nearest to a core are given as element, x, y and z in Å from its middle, and Löwdin charge in e (less the cell's mean). Atoms count as bonded within 1.2 times the crystal's bond, and like ones that share no unlike neighbour within 1.22 times their covalent radii's sum and 1.4 bonds (1.5 if both lack a neighbour). A core is named after the element of most of its oddly bonded atoms.", "cell_ang": [[19.63, -19.7, 0.02], [21.97, 19.7, -0.03], [0.0, 0.0, 8.02]], "As core": {"period_ang": 8.02, "in_8.02_ang_of_line": {"rings_of_3_4_5_or_7_atoms": {"5": 4, "7": 8}, "atoms_without_their_four_usual_neighbours": {"As bonded to 1 As and 3 Ga": 4}}, "shortest_and_longest_bonds_ang": {"Ga–As": [2.39, 2.58], "As–As": [2.51, 2.51]}, "least_and_greatest_bond_angle_deg": [94, 133], "least_and_greatest_Voronoi_volume_percent_over_the_crystal's": [-6.0, 6.9], "electron's_potential_energy_around_it_over_the_far_atoms'_eV": -0.2, "atoms": ["As -0.42 -0.56 4.79 0.02", "Ga -0.54 0.47 2.47 0.07", "As 0.85 -0.55 0.74 0.03", "Ga 0.97 0.52 6.48 0.07", "As -2.72 -0.55 5.78 0.00", "As -2.78 -0.40 1.96 -0.08", "As 0.13 2.85 2.15 -0.09", "As 0.33 2.90 6.17 -0.09", "Ga 0.30 -2.94 0.23 0.05", "Ga 0.09 -2.97 4.26 0.06", "As 3.15 -0.54 1.76 -0.01", "As 3.20 -0.41 5.94 -0.09", "Ga -3.68 0.49 7.91 0.08", "Ga -1.01 3.69 4.15 0.08", "Ga -0.99 3.70 0.10 0.08", "Ga -3.93 0.48 3.92 0.06", "As 1.29 -3.78 6.19 -0.07", "As 1.28 -3.80 2.26 -0.07", "Ga 4.12 0.49 3.90 0.08", "As -2.01 -3.67 0.03 -0.06", "Ga -3.10 -2.86 2.03 0.07", "Ga -3.15 -2.95 6.00 0.06", "Ga 4.35 0.47 7.90 0.07", "As -2.11 -3.85 4.02 -0.07", "Ga 2.58 3.65 2.02 0.09", "As -3.39 2.93 8.00 -0.08", "As -3.43 2.90 4.04 -0.08", "Ga 3.50 -2.87 6.03 0.07", "Ga 3.53 -2.96 2.02 0.06", "Ga 2.66 3.77 6.05 0.08"]}, "Ga core": {"period_ang": 8.02, "in_8.02_ang_of_line": {"rings_of_3_4_5_or_7_atoms": {"5": 4, "7": 8}, "atoms_without_their_four_usual_neighbours": {"Ga bonded to 3 As and 1 Ga": 4}}, "shortest_and_longest_bonds_ang": {"Ga–As": [2.4, 2.6], "Ga–Ga": [2.47, 2.47]}, "least_and_greatest_bond_angle_deg": [92, 136], "least_and_greatest_Voronoi_volume_percent_over_the_crystal's": [-5.1, 8.1], "atoms": ["As 0.72 -0.36 3.63 -0.08", "Ga 0.61 0.61 1.30 0.00", "As -0.84 -0.39 7.64 -0.09", "Ga -0.73 0.60 5.33 -0.01", "Ga 0.16 -2.75 3.91 0.08", "Ga -0.22 -2.77 7.91 0.10", "Ga 2.85 0.62 0.27 -0.02", "As -0.09 2.92 5.90 -0.08", "As -0.07 2.93 1.89 -0.08", "Ga -2.97 0.61 4.29 -0.01", "Ga 3.02 0.39 4.05 0.07", "Ga -3.13 0.40 0.06 0.08", "As 1.19 -3.56 6.00 -0.07", "As 1.21 -3.57 1.85 -0.08", "As 3.90 -0.33 6.20 -0.06", "Ga -1.16 3.77 7.92 0.07", "Ga -1.18 3.80 3.92 0.08", "As -4.01 -0.34 2.20 -0.07", "As 4.18 -0.40 2.06 -0.08", "As -2.33 -3.49 4.03 -0.08", "As -4.29 -0.40 6.09 -0.09", "Ga 2.20 3.71 5.97 0.07", "As 3.25 2.87 3.96 -0.08", "Ga 2.18 3.82 1.97 0.07", "As -2.53 -3.66 0.02 -0.07", "As -3.41 2.88 8.00 -0.08", "As 3.32 3.00 8.01 -0.07", "Ga 3.61 -2.78 6.06 0.08", "As -3.46 3.00 3.99 -0.08", "Ga 3.65 -2.81 1.98 0.08", "Ga -3.69 -2.79 2.06 0.09"]}}, "run_times": ["r²SCAN relaxations of a clean dipole's atoms and cell, in the DFT code, 5 runs (288 atoms): 959 to 1,330 s each on 16 vCPUs (AMD EPYC).", "r²SCAN single point of a clean dipole, with a search for lower electronic states, in the DFT code (288 atoms): 28 s on one H200.", "HSE06 single point of a clean dipole, with a search for lower electronic states, in the DFT code (288 atoms): 43 s on one H100.", "dielectric-dependent r²SCAN hybrid single point of a clean dipole, with a search for lower electronic states, in the DFT code (288 atoms): 54 s on one H200.", "r²SCAN relaxations of the stacking fault alone, in the DFT code (12 atoms): 84 s on 8 vCPUs (AMD EPYC).", "a search for other forms of the cores, with the learned potential PET-MAD, 2 runs (288 atoms): 382 to 413 s each on 16 vCPUs (AMD EPYC, Intel Xeon).", "r²SCAN single point of the perfect supercell, with a search for lower electronic states, in the DFT code (288 atoms): 23 s on one H200.", "HSE06 single point of the perfect supercell, with a search for lower electronic states, in the DFT code (288 atoms): 30 s on one H200.", "dielectric-dependent r²SCAN hybrid single point of the perfect supercell, with a search for lower electronic states, in the DFT code (288 atoms): 36 s on one H200."]}